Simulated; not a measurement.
{"formula": "Ca2Cu4SnSb3", "space_group": "P-4m2", "property": "plasma frequency and Fermi velocity", "method": {"name": "r²SCAN", "program": "The DFT code and BoltzTraP2 26.3.1", "known_error": "In our tests on 28 metals, its plasma frequencies missed the measured ones by 13% in the median and were mostly too high, most of all in the magnets Fe and FeSn, at 1.7 and 2.6 times the measured."}, "notes": ["BoltzTraP2 interpolated the bands from 4301 irreducible k-points. The sums over the Fermi surface are at 300 K, without spin–orbit coupling. The plasma frequency is Drude's, unscreened. All electrons are taken to have one mean free path λ, which isn't calculated. Correlations that make electrons heavier are left out."], "values": {"plasma_frequency_eV": 4.05, "rms_fermi_velocity_1e5_m_per_s": 7.12, "resistivity_times_mean_free_path_1e-16_ohm_m2": 23.1, "lowest_plasma_frequency_eV": 1.89, "highest_plasma_frequency_eV": 4.77, "resistivity_times_mean_free_path_along_best_axis_1e-16_ohm_m2": 17.2, "resistivity_times_mean_free_path_along_worst_axis_1e-16_ohm_m2": 73.5}, "structure": {"cell": {"a": 4.385, "c": 11.049}, "sites": [["Ca", "2g", 0, 0.5, 0.2333], ["Cu", "1a", 0, 0, 0], ["Cu", "1b", 0.5, 0.5, 0], ["Cu", "2g", 0, 0.5, 0.6394], ["Sn", "1c", 0.5, 0.5, 0.5], ["Sb", "1d", 0, 0, 0.5], ["Sb", "2g", 0, 0.5, 0.8671]], "relaxed_in": "r²SCAN", "starting_structure": "a guess, made by putting other elements into a known structure and scaling its cell"}, "ground_state": {"method": "r²SCAN", "program": "dft", "energy_above_hull_meV_per_atom": 47, "magnetic_order": "none"}, "notes_on_the_results": {"notes": ["The plasma frequency is 4.77 eV in the ab plane and 1.89 along c, with a root mean square of 4.05. On their own k-mesh, these sums have 0.26 states per eV and atom at the Fermi level.", "The resistivity times λ is 17.2 × 10⁻¹⁶ Ω m² in the ab plane and 73.5 along c, with a harmonic mean of 23.1."]}, "run_times": {"this_property": ["r²SCAN single point with band energies (10 atoms, 200 k-points, bands at 50 k-points): 50 s on 4 vCPUs (Intel Xeon).", "r²SCAN single point with band energies, 14 runs (10 atoms, 200 k-points): from 15 s (bands at 105 k-points) to 2.1 min (bands at 616 k-points) on 16 vCPUs (Intel Xeon), summing to 14 min.", "BoltzTraP2, band interpolation and Boltzmann transport, 5 runs (10 atoms): from 3 s (6 bands, 50 irreducible k-points) to 21 s (6 bands, 1,632 irreducible k-points) on 4 vCPUs (Intel Xeon), summing to 40 s.", "BoltzTraP2, band interpolation and Boltzmann transport (10 atoms, 6 bands, 4,301 irreducible k-points): 75 s on 32 vCPUs (AMD EPYC).", "Together these used 4.5 vCPU-hours."]}}